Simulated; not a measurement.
{"series": "Adsorption of Zr(NEtMe)4 on β-Ga₂O₃(010)", "what_changes": "how the surface is ended", "about": "These values are gathered from the members' own records, and the series may have further members that aren't given here. A pair of members is compared in the methods that have both. The methods disagree on it if two put it in opposite orders, each by more than any stated margin, and it's otherwise too close to tell if one is within that margin. Signs are counted likewise. A percentage is null where the mean size is within the margin. Agreement between methods doesn't show that they're right.", "quantities": [{"quantity": "adsorption energy, in eV", "methods_and_checks": ["Plane-wave PAW DFT, with one adsorbate in a periodic slab's cell. A learned potential proposed the poses, r²SCAN+rVV10 relaxed the best, and the other functionals took its lowest structure, which they relaxed again on metals and left as it was elsewhere, so another form may be lower in them. Each value is for the lowest structure found in which the adsorbate stays whole, counted from the clean slab and the free adsorbate, and is negative for binding. A member that reacted in every start, or in effect in its lowest structure, is missing. Reactions weren't searched for and no barrier was calculated, so a member with no remark on a lower product may be only metastable too. Members can also differ in their cell, as each one's coverage shows, and unlike surfaces in their slab's thickness and in how fully they're ended."], "members": [{"member": "bare β-Ga₂O₃(010)", "note": "0.5 per nm²; Zr bonded to the surface's O at 2.06 Å, with 1 Zr–N bond much stretched, with 1 Ga–O bond of the slab opened; counted from a metastable form of the clean slab; its class is unchecked against measurements; its own record has a doubt", "r²SCAN+rVV10": -5.87, "rev-vdW-DF2": -4.92, "RPBE-D3": -4.58, "HSE06-D3": -5.78, "ωB97M-V": -6.12}, {"member": "fluorinated β-Ga₂O₃(010), with 2.9 terminal F and 8.7 bridging F per nm²", "note": "0.5 per nm²; Zr bonded to the surface's F at 2.14 Å, with 1 Ga–F bond of the slab opened; counted from a metastable form of the clean slab; its class is unchecked against measurements", "r²SCAN+rVV10": -3.67, "rev-vdW-DF2": -3.02, "RPBE-D3": -2.71, "HSE06-D3": -3.43, "ωB97M-V": -3.72}, {"member": "hydroxylated β-Ga₂O₃(010), with 5.8 terminal OH and 5.8 bridging OH per nm²", "note": "0.5 per nm²; Zr bonded to the surface's O at 2.45 Å, hydrogen-bonded; counted from a metastable form of the clean slab; the search also met a lower product of a reaction, at -2.86 eV in r²SCAN+rVV10; its class is unchecked against measurements", "r²SCAN+rVV10": -1.66, "rev-vdW-DF2": -1.37, "RPBE-D3": -1.47, "HSE06-D3": -1.62, "ωB97M-V": -1.66}], "agreement": {"margin": 0.05, "all methods": {"on_each_member's_sign": {"agree": 3, "disagree": 0}, "on_each_pair's_order": {"agree": 3, "disagree": 0}}, "rev-vdW-DF2 against r²SCAN+rVV10": {"on_each_member's_sign": {"agree": 3, "disagree": 0}, "on_each_pair's_order": {"agree": 3, "disagree": 0}, "mean_difference": 0.63, "mean_absolute_difference_as_percent_of_the_mean_size": 16.9, "mean_absolute_difference_in_changes_between_members_as_percent_of_their_mean_size": 15.7}, "RPBE-D3 against r²SCAN+rVV10": {"on_each_member's_sign": {"agree": 3, "disagree": 0}, "on_each_pair's_order": {"agree": 3, "disagree": 0}, "mean_difference": 0.813, "mean_absolute_difference_as_percent_of_the_mean_size": 21.8, "mean_absolute_difference_in_changes_between_members_as_percent_of_their_mean_size": 26.1}, "HSE06-D3 against r²SCAN+rVV10": {"on_each_member's_sign": {"agree": 3, "disagree": 0}, "on_each_pair's_order": {"agree": 3, "disagree": 0}, "mean_difference": 0.123, "mean_absolute_difference_as_percent_of_the_mean_size": 3.3, "mean_absolute_difference_in_changes_between_members_as_percent_of_their_mean_size": 4.8}, "ωB97M-V against r²SCAN+rVV10": {"on_each_member's_sign": {"agree": 3, "disagree": 0}, "on_each_pair's_order": {"agree": 3, "disagree": 0}, "mean_difference": -0.1, "mean_absolute_difference_as_percent_of_the_mean_size": 2.7, "mean_absolute_difference_in_changes_between_members_as_percent_of_their_mean_size": 5.9}}}]}